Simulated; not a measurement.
{"material": "P-3m1 CaMg₂Sb₂(0001) on Cc Cu₂SiSe₃(010)", "family": "junctions of semiconductors and insulators", "design": {"substrate": "Cu2SiSe3", "film": "CaMg2Sb2", "fit": 1}, "method": "One abrupt interface between two stoichiometric slabs in vacuum, at 0 K, with the film strained to the substrate. Indices are on the axes of each space group's standard setting. Each crystal was relaxed beforehand in r²SCAN+rVV10 in VASP. The learned potential PET-MAD ranked its faces and endings, and with D3 chose the arrangement, and but for magnetic metals and some other magnets set the film's thinning and inner displacements and each slab's far face, which DFT holds as they are. r²SCAN+rVV10 in our DFT code (PAW, 480 eV, dipole correction) relaxed up to 6 Å on each side of the interface, and the same atoms of each slab alone, for up to three pairs of endings. The values are those of the pair with the highest work of separation less the cost of its two cuts, which is the potential's less what the bare slabs gain in DFT. Band edges are those of the unstrained bulk crystals in HSE06, plus any spin–orbit shift from r²SCAN in VASP, lined up by the atoms' potentials in each slab's middle, and followed to the interface along any field there.", "check_against_measurements": {"summary": "The valence offsets were compared with published measurements on 103 pairs, whatever face was measured, and the conduction offsets on 40, many of them derived from measured gaps. They were 0.91 and 0.93 eV off (root mean square). Half of the valence offsets were within 0.38 eV, but 19 missed by over 1 eV, and the worst by 3.9 eV. Sorted afterwards, those with a face that is said to be made neutral by a partly filled plane, or with a warning of a field, did no better than predicting no change, and those with a gap of over 6 eV were about 1.2 eV off. The work and the dipole are unchecked. About a fifth of the library was added after this comparison: most of its magnets, ordered alloys and semimetals, every crystal of over 24 atoms, and those with Pr, Nd or a noble gas.", "properties": {"valence offset": {"bar": "missed, with a mean error in a change of 0.92 eV, against a bar of 0.35 and 1.76 for predicting no change", "least_change_taken_as_resolved": "0.95 eV"}, "conduction offset": {"bar": "missed, with a mean error in a change of 0.70 eV, against a bar of 0.35 and 1.42 for predicting no change", "least_change_taken_as_resolved": "0.95 eV"}}}, "known_limit": "Our DFT code often warns that a k-mesh, which is shifted off Γ, lacks the crystal's symmetry. For 107 bulk crystals with that warning, the HSE06 gaps were within 0.1 eV of VASP's. Its effect on the slabs is untested.", "warnings": ["Nothing tests how far the two crystals would react in time, or whether this interface could be grown. Other faces, endings or oxygen contents can give very different values."], "caution": "Some of these results are doubtful; see the notes after them.", "substrate": {"formula": "Cu2SiSe3", "space_group": "Cc", "lattice_lengths_A": [6.653, 11.686, 6.659], "face": "(010)", "cells_in_the_ending": 1, "outer_planes_before_relaxing": "CuSiSe₂, Cu₂Se₂ at 2.0 Å", "on_the_relaxed_bare_face": "each element's outermost atom lies at a depth of 0.0 Å for Se, 0.9 Å for Si and 1.0 Å for Cu", "hse06_gap_eV": 1.41, "r2scan_rvv10_gap_without_spin_orbit_coupling_eV": 0.71, "spin_orbit_coupling_included": true, "bare_ionisation_energy_eV": 5.54, "bare_electron_affinity_eV": 4.13}, "film": {"formula": "CaMg2Sb2", "space_group": "P-3m1", "lattice_lengths_A": [4.652, 4.652, 7.538], "face": "(0001)", "cells_in_the_ending": 1, "outer_planes_before_relaxing": "Mg, Sb at 0.9 Å, Ca at 2.8 Å", "on_the_relaxed_bare_face": "each element's outermost atom lies at a depth of 0.0 Å for Mg, 0.7 Å for Sb and 2.6 Å for Ca", "note": "The lattice lengths are the unstrained crystal's, and the bare levels the strained film's.", "hse06_gap_eV": 1.17, "r2scan_rvv10_gap_without_spin_orbit_coupling_eV": 1.15, "spin_orbit_coupling_included": true, "bare_ionisation_energy_eV": 3.6, "bare_electron_affinity_eV": 2.43}, "fit": "7 cells of CaMg₂Sb₂(0001) on 3 of Cu₂SiSe₃(010), with [1-100] along [101], in 126.1 Å² and 249 atoms; the film is strained by −0.5% and −3.4% in the plane and +1.3% along its normal", "values": {"valence_offset_eV": 0.65, "conduction_offset_eV": 0.41, "work_of_separation_J_per_m2": 0.71, "shortest_distance_across_A": 2.52, "interface_dipole_eV": -1.29, "alignment": "staggered (type II), with the lower conduction edge in Cu₂SiSe₃ and the higher valence edge in CaMg₂Sb₂"}, "standard_errors": {}, "definitions": {"valence_offset_eV": "The film's valence edge less the substrate's.", "conduction_offset_eV": "The film's conduction edge less the substrate's.", "work_of_separation_J_per_m2": "The energy to part the interface into two relaxed slabs, with the film still strained.", "shortest_distance_across_A": "The shortest distance between an atom of the substrate and one of the film.", "interface_dipole_eV": "How far joining raises the film's levels against the substrate's, from where a common vacuum level puts them."}, "search": ["the learned potential PET-MAD, with D3's dispersion, relaxed 32 placings, and has a work of separation of 0.82 J/m² for this one", "Cu₂SiSe₃ ends, before relaxing and in one cell of its face, in CuSiSe₂, Cu₂Se₂ at 2.0 Å", "CaMg₂Sb₂ ends, before relaxing and in one cell of its face, in Mg, Sb at 0.9 Å, Ca at 2.8 Å"], "other_endings": [], "bonding": "shortest distance across 2.52 Å (Mg–Se, the film's atom first); contacts within 1.17 times their covalent radii and 0.7 Å of both atoms' shortest: Mg–Se 4.8 per nm² at 2.52–2.73 Å, Sb–Si 1.6 per nm² at 2.63–2.66 Å, Sb–Cu 1.6 per nm² at 2.64–2.69 Å, Mg–Si 0.8 per nm² at 2.71 Å, Mg–Cu 3.2 per nm² at 2.94–3.09 Å", "structure": {"cell_A": [[-4.545, 6.317, 0.0], [-15.414, -6.317, 0.0], [0.0, 0.0, 57.6]], "symbols": "Se Se Si Cu Se Cu Cu Se Cu Si Se Se Se Se Si Cu Se Cu Cu Se Cu Si Se Se Se Se Si Cu Se Cu Cu Se Cu Si Se Se Se Se Si Cu Se Cu Cu Se Cu Si Se Se Se Se Si Cu Se Cu Cu Se Cu Si Se Se Se Se Si Cu Se Cu Cu Se Cu Si Se Se Se Se Si Cu Se Cu Cu Se Cu Si Se Se Se Se Si Cu Se Cu Cu Se Cu Si Se Se Se Se Si Cu Se Cu Cu Se Cu Si Se Se Se Se Si Cu Se Cu Cu Se Cu Si Se Se Se Se Si Cu Se Cu Cu Se Cu Si Se Se Se Se Si Cu Se Cu Cu Se Cu Si Se Se Mg Sb Ca Sb Mg Mg Sb Ca Sb Mg Mg Sb Ca Sb Mg Mg Sb Ca Sb Mg Mg Sb Ca Sb Mg Mg Sb Ca Sb Mg Mg Sb Ca Sb Mg Mg Sb Ca Sb Mg Mg Sb Ca Sb Mg Mg Sb Ca Sb Mg Mg Sb Ca Sb Mg Mg Sb Ca Sb Mg Mg Sb Ca Sb Mg Mg Sb Ca Sb Mg Mg Sb Ca Sb Mg Mg Sb Ca Sb Mg Mg Sb Ca Sb Mg Mg Sb Ca Sb Mg Mg Sb Ca Sb Mg Mg Sb Ca Sb Mg Mg Sb Ca Sb Mg", "substrate_atoms": 144, "positions_from_the_learned_potential_A": [[-4.29, -0.91, 6.51], [-6.58, 2.44, 6.67], [-8.46, 3.4, 7.37], [-6.09, 0.26, 7.52], [-9.91, 2.3, 8.66], [-3.4, -0.16, 8.61], [-12.2, 3.07, 8.76], [-5.58, 5.5, 8.88], [-8.94, 3.16, 10.67], [-6.55, -0.16, 10.7], [-4.37, -0.76, 10.73], [-6.65, 2.24, 10.78], [-5.6, 5.4, 12.62], [-9.96, 2.39, 12.69], [-12.13, 3.01, 12.69], [-3.33, -0.0, 12.72], [-6.61, 2.36, 14.53], [-6.6, -0.02, 14.57], [-8.87, 3.14, 14.68], [-4.34, -0.8, 14.72], [-12.25, 3.16, 16.53], [-3.2, -0.15, 16.56], [-5.58, 5.54, 16.56], [-9.98, 2.25, 16.63], [-4.38, -0.91, 18.47], [-6.63, 2.39, 18.54], [-8.8, 3.01, 18.54], [-6.65, -0.0, 18.56], [-9.94, 2.36, 20.37], [-3.27, -0.02, 20.41], [-12.2, 3.14, 20.53], [-5.56, 5.52, 20.56], [-8.93, 3.16, 22.37], [-6.53, -0.15, 22.4], [-4.36, -0.77, 22.4], [-6.65, 2.25, 22.47], [-5.62, 5.4, 24.29], [-9.97, 2.35, 24.32], [-12.13, 2.99, 24.43], [-3.45, -0.1, 24.53], [-6.6, 2.35, 26.17], [-6.5, -0.02, 26.2], [-8.85, 3.13, 26.25], [-4.33, -0.86, 26.63], [-12.01, 3.18, 28.62], [-3.08, -0.04, 28.4], [-5.45, 5.57, 28.08], [-9.9, 2.14, 28.14], [-17.59, -0.91, 6.51], [-15.35, -3.88, 6.67], [-17.22, -2.92, 7.37], [-14.85, -6.05, 7.52], [-3.25, 2.3, 8.66], [-16.7, -0.16, 8.61], [-5.55, 3.07, 8.76], [-14.34, -0.82, 8.88], [-2.29, 3.16, 10.67], [-4.44, 6.16, 10.7], [-17.68, -0.76, 10.73], [-15.41, -4.07, 10.78], [-14.36, -0.91, 12.62], [-3.3, 2.39, 12.69], [-5.47, 3.01, 12.69], [-16.63, -0.0, 12.72], [-15.37, -3.96, 14.53], [-19.9, -0.02, 14.57], [-17.63, -3.18, 14.68], [-17.65, -0.8, 14.72], [-5.6, 3.16, 16.53], [-16.51, -0.15, 16.56], [-14.34, -0.77, 16.56], [-3.33, 2.25, 16.63], [-17.69, -0.91, 18.47], [-15.39, -3.93, 18.54], [-17.56, -3.31, 18.54], [-4.54, 6.31, 18.56], [-3.29, 2.36, 20.37], [-16.58, -0.02, 20.41], [-5.54, 3.14, 20.53], [-14.32, -0.8, 20.56], [-2.27, 3.16, 22.37], [-19.83, -0.15, 22.4], [-17.66, -0.77, 22.4], [-15.41, -4.07, 22.47], [-14.36, -0.9, 24.28], [-3.32, 2.29, 24.32], [-5.45, 3.01, 24.36], [-16.61, 0.03, 24.35], [-15.39, -3.87, 26.29], [-15.23, -6.23, 26.1], [-2.32, 3.12, 26.29], [-17.62, -0.85, 26.26], [-5.01, 3.27, 27.63], [-16.66, -0.15, 28.25], [-14.35, -0.69, 28.16], [-3.05, 2.28, 28.41], [-10.94, -0.91, 6.51], [-13.24, 2.44, 6.67], [-10.57, -2.92, 7.37], [-12.74, 0.26, 7.52], [-12.01, -4.02, 8.66], [-10.05, -0.16, 8.61], [-14.31, -3.24, 8.76], [-7.69, -0.82, 8.88], [-11.05, -3.16, 10.67], [-13.2, -0.16, 10.7], [-11.03, -0.76, 10.73], [-13.3, 2.24, 10.78], [-7.71, -0.91, 12.62], [-12.06, -3.93, 12.69], [-14.24, -3.31, 12.69], [-9.98, -0.0, 12.72], [-13.27, 2.36, 14.53], [-13.25, -0.02, 14.57], [-10.98, -3.18, 14.68], [-10.99, -0.8, 14.72], [-14.36, -3.16, 16.53], [-9.85, -0.15, 16.56], [-7.68, -0.77, 16.56], [-12.09, -4.07, 16.63], [-11.03, -0.91, 18.47], [-13.28, 2.39, 18.54], [-10.91, -3.31, 18.54], [-13.31, -0.0, 18.56], [-12.05, -3.96, 20.37], [-9.92, -0.02, 20.41], [-14.31, -3.18, 20.53], [-7.67, -0.8, 20.56], [-11.03, -3.16, 22.37], [-13.18, -0.15, 22.4], [-11.01, -0.77, 22.4], [-13.31, 2.25, 22.47], [-7.7, -0.92, 24.31], [-12.09, -3.93, 24.32], [-14.26, -3.31, 24.43], [-10.01, -0.04, 24.45], [-13.19, 2.38, 26.32], [-13.23, 0.01, 26.19], [-10.9, -3.23, 26.26], [-11.06, -0.89, 26.4], [-14.31, -3.11, 28.53], [-10.02, -0.17, 28.31], [-7.82, -0.8, 28.08], [-12.14, -4.16, 28.04], [-11.15, -1.18, 51.09], [-12.29, -3.56, 50.42], [-13.81, -1.46, 48.46], [-11.18, -1.15, 46.6], [-12.31, -3.53, 45.64], [-11.17, -1.17, 43.68], [-12.3, -3.55, 42.73], [-13.81, -1.45, 40.85], [-11.18, -1.15, 38.97], [-12.31, -3.53, 38.01], [-11.17, -1.17, 36.05], [-12.3, -3.52, 35.12], [-13.92, -1.49, 33.25], [-11.02, -0.91, 30.68], [-12.14, -3.54, 30.48], [-11.55, 3.33, 51.09], [-12.69, 0.95, 50.42], [-9.66, -3.26, 48.46], [-11.57, 3.36, 46.6], [-12.71, 0.98, 45.64], [-11.56, 3.34, 43.68], [-12.7, 0.96, 42.73], [-9.66, -3.25, 40.85], [-11.57, 3.36, 38.97], [-12.71, 0.98, 38.01], [-11.56, 3.34, 36.05], [-12.68, 0.95, 35.1], [-9.64, -3.25, 33.24], [-11.76, 3.11, 31.3], [-13.23, 0.81, 30.08], [-3.25, -0.28, 51.09], [-8.93, 3.66, 50.42], [-5.9, -0.56, 48.46], [-3.27, -0.25, 46.6], [-8.95, 3.69, 45.64], [-3.26, -0.27, 43.68], [-8.94, 3.67, 42.73], [-5.91, -0.55, 40.85], [-3.27, -0.25, 38.97], [-8.95, 3.69, 38.01], [-3.26, -0.27, 36.05], [-8.95, 3.67, 35.1], [-5.92, -0.61, 33.2], [-3.42, -0.41, 30.98], [-9.11, 3.28, 30.35], [-7.4, 1.53, 51.09], [-8.54, -0.85, 50.42], [-10.05, 1.25, 48.46], [-7.42, 1.56, 46.6], [-8.56, -0.83, 45.64], [-7.41, 1.54, 43.68], [-8.55, -0.84, 42.73], [-10.06, 1.26, 40.85], [-7.42, 1.56, 38.97], [-8.56, -0.83, 38.01], [-7.41, 1.54, 36.05], [-8.55, -0.85, 35.09], [-10.04, 1.24, 33.16], [-7.28, 1.65, 31.59], [-8.14, -0.74, 30.6], [-14.91, -3.89, 51.09], [-0.63, 0.05, 50.42], [-2.15, 2.15, 48.46], [-14.93, -3.86, 46.6], [-0.65, 0.08, 45.64], [-14.92, -3.87, 43.68], [-0.64, 0.06, 42.73], [-2.15, 2.16, 40.85], [-14.93, -3.86, 38.97], [-0.65, 0.08, 38.01], [-14.92, -3.87, 36.05], [-0.66, 0.07, 35.12], [-2.06, 2.21, 33.19], [-14.93, -3.72, 31.13], [-0.48, 0.04, 30.5], [-3.65, 4.24, 51.09], [-4.78, 1.86, 50.42], [-6.3, 3.96, 48.46], [-3.67, 4.26, 46.6], [-4.8, 1.88, 45.64], [-3.66, 4.25, 43.68], [-4.79, 1.86, 42.73], [-6.3, 3.97, 40.85], [-3.67, 4.26, 38.97], [-4.8, 1.88, 38.01], [-3.66, 4.25, 36.05], [-4.78, 1.84, 35.11], [-6.3, 3.99, 33.28], [-3.68, 4.33, 31.76], [-4.75, 2.11, 30.5], [-15.3, 0.63, 51.09], [-16.44, -1.75, 50.42], [-17.96, 0.35, 48.46], [-15.33, 0.65, 46.6], [-16.46, -1.73, 45.64], [-15.32, 0.64, 43.68], [-16.45, -1.75, 42.73], [-17.96, 0.36, 40.85], [-15.33, 0.65, 38.97], [-16.46, -1.73, 38.01], [-15.32, 0.64, 36.05], [-16.46, -1.74, 35.15], [-18.03, 0.46, 33.27], [-15.4, 0.69, 31.77], [-16.65, -1.56, 30.47]], "relaxed_positions_A": [[-4.29, -0.91, 6.51], [-6.58, 2.44, 6.67], [-8.46, 3.4, 7.37], [-6.09, 0.26, 7.52], [-9.91, 2.3, 8.66], [-3.4, -0.16, 8.61], [-12.2, 3.07, 8.76], [-5.58, 5.5, 8.88], [-8.94, 3.16, 10.67], [-6.55, -0.16, 10.7], [-4.37, -0.76, 10.73], [-6.65, 2.24, 10.78], [-5.6, 5.4, 12.62], [-9.96, 2.39, 12.69], [-12.13, 3.01, 12.69], [-3.33, -0.0, 12.72], [-6.61, 2.36, 14.53], [-6.6, -0.02, 14.57], [-8.87, 3.14, 14.68], [-4.34, -0.8, 14.72], [-12.25, 3.16, 16.53], [-3.2, -0.15, 16.56], [-5.58, 5.54, 16.56], [-9.98, 2.25, 16.63], [-4.38, -0.91, 18.47], [-6.63, 2.39, 18.54], [-8.8, 3.01, 18.54], [-6.65, -0.0, 18.56], [-9.94, 2.36, 20.37], [-3.27, -0.02, 20.41], [-12.2, 3.14, 20.53], [-5.56, 5.52, 20.56], [-8.93, 3.16, 22.37], [-6.53, -0.15, 22.4], [-4.36, -0.77, 22.4], [-6.65, 2.25, 22.47], [-5.59, 5.41, 24.31], [-9.97, 2.35, 24.33], [-12.14, 2.98, 24.43], [-3.37, -0.08, 24.5], [-6.59, 2.34, 26.19], [-6.49, -0.02, 26.22], [-8.83, 3.13, 26.26], [-4.3, -0.85, 26.58], [-11.97, 3.22, 28.76], [-3.08, -0.06, 28.38], [-5.45, 5.55, 28.1], [-9.9, 2.17, 28.15], [-17.59, -0.91, 6.51], [-15.35, -3.88, 6.67], [-17.22, -2.92, 7.37], [-14.85, -6.05, 7.52], [-3.25, 2.3, 8.66], [-16.7, -0.16, 8.61], [-5.55, 3.07, 8.76], [-14.34, -0.82, 8.88], [-2.29, 3.16, 10.67], [-4.44, 6.16, 10.7], [-17.68, -0.76, 10.73], [-15.41, -4.07, 10.78], [-14.36, -0.91, 12.62], [-3.3, 2.39, 12.69], [-5.47, 3.01, 12.69], [-16.63, -0.0, 12.72], [-15.37, -3.96, 14.53], [-19.9, -0.02, 14.57], [-17.63, -3.18, 14.68], [-17.65, -0.8, 14.72], [-5.6, 3.16, 16.53], [-16.51, -0.15, 16.56], [-14.34, -0.77, 16.56], [-3.33, 2.25, 16.63], [-17.69, -0.91, 18.47], [-15.39, -3.93, 18.54], [-17.56, -3.31, 18.54], [-4.54, 6.31, 18.56], [-3.29, 2.36, 20.37], [-16.58, -0.02, 20.41], [-5.54, 3.14, 20.53], [-14.32, -0.8, 20.56], [-2.27, 3.16, 22.37], [-19.83, -0.15, 22.4], [-17.66, -0.77, 22.4], [-15.41, -4.07, 22.47], [-14.36, -0.9, 24.29], [-3.3, 2.31, 24.33], [-5.44, 3.0, 24.36], [-16.58, 0.05, 24.33], [-15.39, -3.87, 26.31], [-15.22, -6.24, 26.16], [-2.3, 3.17, 26.31], [-17.57, -0.8, 26.29], [-4.97, 3.27, 27.62], [-16.55, -0.06, 28.22], [-14.29, -0.68, 28.15], [-3.03, 2.27, 28.4], [-10.94, -0.91, 6.51], [-13.24, 2.44, 6.67], [-10.57, -2.92, 7.37], [-12.74, 0.26, 7.52], [-12.01, -4.02, 8.66], [-10.05, -0.16, 8.61], [-14.31, -3.24, 8.76], [-7.69, -0.82, 8.88], [-11.05, -3.16, 10.67], [-13.2, -0.16, 10.7], [-11.03, -0.76, 10.73], [-13.3, 2.24, 10.78], [-7.71, -0.91, 12.62], [-12.06, -3.93, 12.69], [-14.24, -3.31, 12.69], [-9.98, -0.0, 12.72], [-13.27, 2.36, 14.53], [-13.25, -0.02, 14.57], [-10.98, -3.18, 14.68], [-10.99, -0.8, 14.72], [-14.36, -3.16, 16.53], [-9.85, -0.15, 16.56], [-7.68, -0.77, 16.56], [-12.09, -4.07, 16.63], [-11.03, -0.91, 18.47], [-13.28, 2.39, 18.54], [-10.91, -3.31, 18.54], [-13.31, -0.0, 18.56], [-12.05, -3.96, 20.37], [-9.92, -0.02, 20.41], [-14.31, -3.18, 20.53], [-7.67, -0.8, 20.56], [-11.03, -3.16, 22.37], [-13.18, -0.15, 22.4], [-11.01, -0.77, 22.4], [-13.31, 2.25, 22.47], [-7.69, -0.92, 24.32], [-12.08, -3.92, 24.34], [-14.27, -3.31, 24.43], [-9.98, -0.03, 24.44], [-13.2, 2.39, 26.33], [-13.2, 0.02, 26.16], [-10.88, -3.18, 26.24], [-11.03, -0.85, 26.41], [-14.31, -3.09, 28.6], [-10.0, -0.15, 28.33], [-7.79, -0.8, 28.09], [-12.12, -4.08, 28.05], [-11.15, -1.17, 51.15], [-12.29, -3.55, 50.48], [-13.8, -1.45, 48.52], [-11.17, -1.15, 46.66], [-12.31, -3.53, 45.7], [-11.16, -1.16, 43.74], [-12.3, -3.55, 42.79], [-13.81, -1.44, 40.91], [-11.17, -1.15, 39.03], [-12.31, -3.53, 38.07], [-11.16, -1.16, 36.11], [-12.3, -3.52, 35.16], [-13.93, -1.48, 33.32], [-11.0, -0.89, 30.69], [-12.12, -3.52, 30.51], [-11.54, 3.34, 51.15], [-12.68, 0.96, 50.48], [-9.65, -3.26, 48.52], [-11.57, 3.37, 46.66], [-12.7, 0.98, 45.7], [-11.56, 3.35, 43.74], [-12.69, 0.96, 42.79], [-9.66, -3.25, 40.91], [-11.57, 3.37, 39.03], [-12.7, 0.98, 38.07], [-11.56, 3.35, 36.11], [-12.67, 0.95, 35.14], [-9.64, -3.25, 33.31], [-11.75, 3.14, 31.39], [-13.17, 0.87, 30.1], [-3.24, -0.27, 51.15], [-8.93, 3.67, 50.48], [-5.9, -0.55, 48.52], [-3.27, -0.24, 46.66], [-8.95, 3.69, 45.7], [-3.26, -0.26, 43.74], [-8.94, 3.67, 42.79], [-5.9, -0.54, 40.91], [-3.27, -0.24, 39.03], [-8.95, 3.69, 38.07], [-3.26, -0.26, 36.11], [-8.94, 3.67, 35.14], [-5.91, -0.58, 33.26], [-3.44, -0.41, 30.97], [-9.11, 3.28, 30.38], [-7.39, 1.53, 51.15], [-8.53, -0.85, 50.48], [-10.05, 1.25, 48.52], [-7.42, 1.56, 46.66], [-8.55, -0.82, 45.7], [-7.41, 1.54, 43.74], [-8.54, -0.84, 42.79], [-10.05, 1.26, 40.91], [-7.42, 1.56, 39.03], [-8.55, -0.82, 38.07], [-7.41, 1.54, 36.11], [-8.55, -0.84, 35.14], [-10.02, 1.24, 33.21], [-7.28, 1.65, 31.61], [-8.12, -0.73, 30.62], [-14.9, -3.88, 51.15], [-0.63, 0.06, 50.48], [-2.14, 2.16, 48.52], [-14.92, -3.85, 46.66], [-0.65, 0.08, 45.7], [-14.92, -3.87, 43.74], [-0.64, 0.06, 42.79], [-2.15, 2.17, 40.91], [-14.92, -3.85, 39.03], [-0.65, 0.08, 38.07], [-14.92, -3.87, 36.11], [-0.66, 0.08, 35.16], [-2.09, 2.22, 33.26], [-14.93, -3.72, 31.14], [-0.51, 0.04, 30.51], [-3.64, 4.24, 51.15], [-4.78, 1.86, 50.48], [-6.29, 3.96, 48.52], [-3.66, 4.27, 46.66], [-4.8, 1.89, 45.7], [-3.65, 4.25, 43.74], [-4.79, 1.87, 42.79], [-6.3, 3.97, 40.91], [-3.66, 4.27, 39.03], [-4.8, 1.89, 38.07], [-3.65, 4.25, 36.11], [-4.77, 1.85, 35.15], [-6.29, 3.99, 33.32], [-3.66, 4.33, 31.72], [-4.78, 2.13, 30.46], [-15.3, 0.63, 51.15], [-16.44, -1.75, 50.48], [-17.95, 0.35, 48.52], [-15.32, 0.66, 46.66], [-16.45, -1.72, 45.7], [-15.31, 0.64, 43.74], [-16.45, -1.74, 42.79], [-17.96, 0.36, 40.91], [-15.32, 0.66, 39.03], [-16.45, -1.72, 38.07], [-15.31, 0.64, 36.11], [-16.46, -1.74, 35.19], [-18.02, 0.46, 33.32], [-15.39, 0.69, 31.75], [-16.62, -1.55, 30.48]], "largest_force_eV_per_A": 0.072}, "notes_on_the_results": {"warnings": ["The joined cell has next to no gap in r²SCAN, so the offsets depend on how the states there are filled."]}, "run_times": ["structure search with the learned potential PET-MAD and D3 (249 atoms): 410 s on 16 vCPUs (Intel Xeon).", "r²SCAN+rVV10 potentials and edges of a bulk crystal in our DFT code, 2 runs (5 to 12 atoms): 6 to 14 s each on 16 vCPUs (AMD EPYC, Intel Xeon).", "HSE06 band edges of a bulk crystal in our DFT code, 2 runs (5 to 12 atoms): 7 to 31 s each on 16 vCPUs (AMD EPYC).", "r²SCAN+rVV10 relaxation of a slab in our DFT code, 3 runs (105 to 249 atoms): 80 to 1,315 s each on 16 vCPUs (Intel Xeon).", "r²SCAN+rVV10 single point of a slab in our DFT code (249 atoms): 883 s on 60 vCPUs (Intel Xeon).", "r²SCAN+rVV10 single point of a slab in our DFT code, 2 runs (105 to 144 atoms): 111 to 506 s each on 16 vCPUs (AMD EPYC, Intel Xeon)."]}